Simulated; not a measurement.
{"title": "Diffusion of Cl through CoTi, as an interstitial", "method": "Plane-wave PAW DFT in VASP 6.6.1, in a neutral periodic cell of the ideal crystal, of fixed size, with no spin–orbit coupling. The supercells have no spin, though PBEsol tested the guest's main structures for a moment. The learned potentials PET-OMat-S 1.0 and PET-MAD-S 1.6 proposed structures and shaped the optimiser's steps, and give none of the values. r²SCAN relaxed them with quicker settings: a coarse 2×2×2 k-mesh, a smearing of 0.2 eV, a cutoff of 400 eV, and softer PAW datasets, some with fewer semicore shells. Those also gave the guest's force constants, by central differences with the host held still. Its final energies are single points at 500 eV, with the recommended or harder datasets, on a 5×5×5 mesh in the coarse mesh's density (Harris's energy), extrapolated from a smearing of 0.1 eV to none. For those each structure was given any symmetry that it had within 0.1 Å, and stretched to those datasets' lattice, which was relaxed at 800 eV. r²SCAN+rVV10, PBEsol and RPBE gave single points at those structures on the coarse mesh, stretched to each one's own lattice (for r²SCAN+rVV10 only to first order, by the pressure), and take r²SCAN's correction for the mesh and its force constants. Each relaxed its own gases and elements.", "search": "Between them the potentials found 31 forms and tried 205 paths. r²SCAN's runs on those that could matter numbered 126 for single points, 10 for relaxations and 17 for searches for saddles. Each new saddle that converged was followed down to its ends. Twenty random cases were searched again, harder and from another seed but with the same potentials. They gave no path that was over 0.02 eV (1%) lower. The guest may push out a host atom that stays near, but the crystal has no other defect. In a real film, grain boundaries are often much faster than the lattice.", "definitions": "A migration barrier is the highest saddle of the lowest path found on which the guest can travel without end in those directions, over its lowest form. Directions are on the conventional cell's three axes. The diffusivity is a lone interstitial's, from harmonic transition-state theory for each hop found, summed over the crystal's network of them. It counts only the guest's own vibrations, and leaves out the host's, tunnelling, recrossing, expansion, melting and changes of phase. The theory fails where a barrier is under a few kT, and an error of 0.1 eV is 0.75 decades at 400 °C. The activation energy and D₀ are those of the tangent to ln D against 1/kT. The permeability is the interstitials' steady flux times a film's thickness, with 1 bar of each named gas on one side and no guest on the other. It assumes a dilute solution, surfaces in equilibrium with the gases, and that no compound of the guest forms, so under a reactive gas it's only a coefficient, to be scaled down to the guest's real activity. A relaxation volume is the defect's swelling of the crystal at a fixed shape: the rise in the cell's pressure times its volume, over the bulk modulus for an even scaling of the perfect crystal. A free crystal's can differ much where the crystal is anisotropic or its atoms shift under pressure, and a small one even in sign. The strain energy is roughly what the even swelling would release, and hasn't been taken off.", "known_errors": "We found no sound measurement for this sort of guest and host, so these values are unchecked. In tests, a still finer mesh moved barriers by up to 0.04 eV (3%) in eight cases, harder datasets at 600 eV by up to 0.01 eV (1%) in six, and a self-consistent density by as much in five. The fine mesh's own correction can be 0.2 eV (about 10%), so the path that the coarse one chose may not be quite the lowest. The cell's size wasn't tested. Relaxation volumes come from the coarse mesh, and were up to 12% off for five interstitials, and probably about 20% for copper's vacancy, though one doubtful test gave 50%. A hop that seemed to lie well under the highest had only one single point, which can miss its top.", "doubts": ["Some of these results are doubtful; see the notes after them."], "host": {"name": "CoTi", "structure": "CsCl type", "space_group": "Pm-3m (221)", "r²SCAN lattice constants, Å": [2.954, 2.954, 2.954], "r²SCAN bulk modulus, under a uniform stretch with no relaxation, GPa": 197, "supercell": "108 sites, about 13 Å or more from their images", "formation energy, eV per atom": {"r²SCAN": -0.28, "r²SCAN+rVV10": -0.28, "PBEsol": -0.41, "RPBE": -0.35}, "r²SCAN mean Bader charges, e": {"Co": -1.3, "Ti": 1.3}}, "no_result": "The search converged no path in r²SCAN on which the guest travels without end. That is the search's failure, and doesn't mean that the guest can't move.", "the lowest form, in r²SCAN": {"form": "The guest lies 1.3 Å from the nearest site, which is one of Co. Site with no atom of its own within 0.7 Å: Co (1.3 Å from the guest). An atom of Co (2.1 Å from the guest) lies off the sites, or shares one.", "guest's nearest atoms' distances, Å": {"Co": [2.07, 2.14], "Ti": [2.29, 2.3, 2.32, 2.45]}, "guest's Bader charge, e": -1.01, "guest's Bader volume, Å³": 14.6, "strain energy of the fixed cell, eV": 0.25, "atoms around the guest (x y z from it, Å)": "Co -0.44 1.88 -0.77; Co -0.17 -2.08 -0.47; Ti 1.63 -0.79 1.39; Ti -1.82 -0.14 1.41; Ti 1.41 -0.13 -1.83; Ti -1.67 -0.08 -1.79; Ti 1.27 2.40 0.99; Co -0.04 1.02 2.82; Co -0.37 -1.85 2.69; Co 2.64 -1.90 -0.69; Co 3.08 1.19 -0.43; Ti -1.65 2.81 1.04"}, "notes_on_the_results": {"doubts": ["With spin, both r²SCAN and PBEsol make this crystal ferromagnetic, which may well be an error of theirs. These runs leave that out.", "With the lowest interstitial the whole cell distorts (its far half by 0.20 Å), so its energy may depend much on the cell's size.", "The fixed cell holds 0.25 eV of strain with the lowest interstitial, and in a larger one its energy would probably be lower by half of that or more."]}, "run_times": ["a perfect crystal, relaxed in r²SCAN in VASP, 4 runs (2 atoms): 70 to 251 s each on 32 vCPUs (AMD EPYC).", "a perfect crystal, relaxed in PBEsol in VASP, 3 runs (2 atoms): 37 to 151 s each on 32 vCPUs (AMD EPYC, Intel Xeon).", "a perfect crystal, relaxed in RPBE in VASP, 3 runs (2 atoms): 44 to 172 s each on 32 vCPUs (AMD EPYC, Intel Xeon).", "a perfect crystal, relaxed in r²SCAN+rVV10 in VASP, 3 runs (2 atoms): 136 to 262 s each on 32 vCPUs (AMD EPYC).", "a reference gas, relaxed in r²SCAN in VASP, with its vibrations, 3 runs (2 atoms): 197 to 272 s each on 16 vCPUs (AMD EPYC).", "a reference gas, relaxed in PBEsol in VASP, with its vibrations, 3 runs (2 atoms): 118 to 195 s each on 16 vCPUs (AMD EPYC).", "a reference gas, relaxed in RPBE in VASP, with its vibrations, 3 runs (2 atoms): 90 to 118 s each on 16 vCPUs (AMD EPYC).", "a reference gas, relaxed in r²SCAN+rVV10 in VASP, with its vibrations, 3 runs (2 atoms): 550 to 918 s each on 16 vCPUs (AMD EPYC).", "single points in r²SCAN and r²SCAN+rVV10 in VASP, with Bader charges by critic2, and r²SCAN's levels on the fine mesh, 4 runs (108 to 109 atoms): 5,205 to 19,188 s each on 32 vCPUs (AMD EPYC).", "a PBEsol single point in VASP, on the coarse mesh, 4 runs (108 to 109 atoms): 1,488 to 1,822 s each on 16 vCPUs (AMD EPYC).", "a RPBE single point in VASP, on the coarse mesh, 4 runs (108 to 109 atoms): 1,320 to 1,808 s each on 16 vCPUs (Intel Xeon).", "a search for forms and paths with the learned potential PET-OMat-S 1.0, which only proposes structures (109 atoms): 318 s on 8 vCPUs (AMD EPYC).", "a search for forms and paths with the learned potential PET-MAD-S 1.6, which only proposes structures (109 atoms): 3,170 s on 8 vCPUs (AMD EPYC).", "the choice of the next runs, with any further paths from the learned potential PET-OMat-S 1.0, 14 runs: 3 to 54 s each on 4 vCPUs (AMD EPYC, Intel Xeon).", "a r²SCAN single point in VASP, to screen a proposed structure, 126 runs (109 atoms): 1,193 to 4,255 s each on 16 vCPUs (AMD EPYC, Intel Xeon).", "a r²SCAN relaxation in VASP, with the guest's force constants, 10 runs (109 atoms): 3,586 to 8,257 s each on 32 vCPUs (AMD EPYC, Intel Xeon).", "a r²SCAN search for a saddle in VASP, with the guest's force constants and a descent to its ends, 11 runs (109 atoms): 4,085 to 17,195 s each on 32 vCPUs (AMD EPYC, Intel Xeon).", "a r²SCAN search for a saddle in VASP, from an elastic band, with the guest's force constants and a descent to its ends, 6 runs (109 atoms): 5,231 to 32,784 s each on 32 vCPUs (AMD EPYC, Intel Xeon).", "the choice of the next runs, with any further paths from the learned potential PET-OMat-S 1.0, 6 runs: 3 to 7 s each on 16 vCPUs (AMD EPYC 9755, Intel Xeon 6975P-C).", "PBEsol single points in VASP, with and without spin (109 atoms): 4,686 s on 16 vCPUs (AMD EPYC)."]}